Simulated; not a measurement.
{"series": "Adsorption of AlCl3 on NHx-ended nitrides, beyond DFT", "what_changes": "the nitride", "about": "These values are gathered from the members' own records, and the series may have further members that aren't given here. A pair of members is compared in the methods that have both. The methods disagree on it if two put it in opposite orders, each by more than any stated margin, and it's otherwise too close to tell if one is within that margin. Signs are counted likewise. A percentage is null where the mean size is within the margin. Agreement between methods doesn't show that they're right.", "quantities": [{"quantity": "adsorption energy, in eV", "methods_and_checks": ["Plane-wave PAW DFT, with one adsorbate in a periodic slab's cell. A learned potential proposed the poses, r²SCAN+rVV10 relaxed the best, and the other functionals took its lowest structure, which they relaxed again on metals and left as it was elsewhere, so another form may be lower in them. Each value is for the lowest structure found in which the adsorbate stays whole, counted from the clean slab and the free adsorbate, and is negative for binding. A member that reacted in every start, or in effect in its lowest structure, is missing. Reactions weren't searched for and no barrier was calculated, so a member with no remark on a lower product may be only metastable too. Members can also differ in their cell, as each one's coverage shows, and unlike surfaces in their slab's thickness and in how fully they're ended. The methods beyond DFT are single points on r²SCAN+rVV10's structures. The RPA takes the whole slab and PBEsol's orbitals, and rSE adds renormalised single excitations. A CCSD(T)-corrected value is RPA+rSE's on the slab, or failing that r²SCAN+rVV10's, plus CCSD(T)'s difference from it on a capped cluster."], "members": [{"member": "AlN(0001), with NH₂ on three in four of the top Al atoms and NH₃ on the rest", "note": "1.0 per nm²; Al bonded to the surface's N at 2.05 Å, hydrogen-bonded; counted from the monomer, though its vapour can be largely dimers; in r²SCAN+rVV10 its class is unchecked against measurements; in RPA+rSE its class is unchecked against measurements", "RPA+rSE": -2.37, "RPA": -2.17, "r²SCAN+rVV10": -2.52, "rev-vdW-DF2": -2.22, "RPBE-D3": -2.19, "HSE06-D3": -2.76, "ωB97M-V": -2.52}, {"member": "β-Si₃N₄(0001) with 6.0 NH₂ and 6.0 NH per nm²", "note": "0.7 per nm²; Al bonded to the surface's N at 1.92 Å; counted from the monomer, though its vapour can be largely dimers; in r²SCAN+rVV10 its class is unchecked against measurements; in CCSD(T) its class is unchecked against measurements", "CCSD(T)-corrected": -2.3, "RPA+rSE": -2.27, "RPA": -2.17, "r²SCAN+rVV10": -2.4, "rev-vdW-DF2": -2.18, "RPBE-D3": -2.24, "HSE06-D3": -2.56, "ωB97M-V": -2.38}, {"member": "TiN(111), with a full layer of NH in the places of the next N", "note": "1.1 per nm²; Al bonded to the surface's N at 1.86 Å, hydrogen-bonded, with 1 N–H bond of the slab opened; counted from the monomer, though its vapour can be largely dimers; in r²SCAN+rVV10 its class is unchecked against measurements; in RPA its class is unchecked against measurements", "RPA": -2.1, "r²SCAN+rVV10": -2.37, "rev-vdW-DF2": -2.15, "vdW-DF2": -1.74}, {"member": "GaN(0001), with NH₂ on three in four of the top Ga atoms and NH₃ on the rest", "note": "1.0 per nm²; Al bonded to the surface's N at 1.96 Å, hydrogen-bonded; counted from the monomer, though its vapour can be largely dimers; in r²SCAN+rVV10 its class is unchecked against measurements; in RPA+rSE its class is unchecked against measurements", "RPA+rSE": -1.76, "RPA": -1.62, "r²SCAN+rVV10": -1.91, "rev-vdW-DF2": -1.65, "RPBE-D3": -1.72, "HSE06-D3": -2.04, "ωB97M-V": -1.88}, {"member": "θ-TaN(0001), with a full layer of NH in the places of the next N", "note": "1.1 per nm²; Al bonded to the surface's N at 1.85 Å, hydrogen-bonded, with 1 N–H bond of the slab opened; counted from the monomer, though its vapour can be largely dimers; in r²SCAN+rVV10 its class is unchecked against measurements; in RPA its class is unchecked against measurements", "RPA": -1.77, "r²SCAN+rVV10": -2.06, "rev-vdW-DF2": -1.8, "vdW-DF2": -1.43}], "agreement": {"margin": 0.05, "all methods": {"on_each_member's_sign": {"agree": 5, "disagree": 0}, "on_each_pair's_order": {"agree": 8, "disagree": 0, "too_close_to_tell": 2}}, "r²SCAN+rVV10 against RPA": {"on_each_member's_sign": {"agree": 5, "disagree": 0}, "on_each_pair's_order": {"agree": 8, "disagree": 0, "too_close_to_tell": 2}, "mean_difference": -0.286, "mean_absolute_difference_as_percent_of_the_mean_size": 14.5, "mean_absolute_difference_in_changes_between_members_as_percent_of_their_mean_size": 17.3}, "rev-vdW-DF2 against RPA": {"on_each_member's_sign": {"agree": 5, "disagree": 0}, "on_each_pair's_order": {"agree": 8, "disagree": 0, "too_close_to_tell": 2}, "mean_difference": -0.034, "mean_absolute_difference_as_percent_of_the_mean_size": 1.7, "mean_absolute_difference_in_changes_between_members_as_percent_of_their_mean_size": 6.7}, "RPA+rSE against RPA": {"on_each_member's_sign": {"agree": 3, "disagree": 0}, "on_each_pair's_order": {"agree": 2, "disagree": 0, "too_close_to_tell": 1}, "mean_difference": -0.147, "mean_absolute_difference_as_percent_of_the_mean_size": 7.4, "mean_absolute_difference_in_changes_between_members_as_percent_of_their_mean_size": 18.2}, "RPBE-D3 against RPA": {"on_each_member's_sign": {"agree": 3, "disagree": 0}, "on_each_pair's_order": {"agree": 2, "disagree": 0, "too_close_to_tell": 1}, "mean_difference": -0.0633, "mean_absolute_difference_as_percent_of_the_mean_size": 3.2, "mean_absolute_difference_in_changes_between_members_as_percent_of_their_mean_size": 14.5}, "HSE06-D3 against RPA": {"on_each_member's_sign": {"agree": 3, "disagree": 0}, "on_each_pair's_order": {"agree": 2, "disagree": 0, "too_close_to_tell": 1}, "mean_difference": -0.467, "mean_absolute_difference_as_percent_of_the_mean_size": 23.5, "mean_absolute_difference_in_changes_between_members_as_percent_of_their_mean_size": 36.4}, "ωB97M-V against RPA": {"on_each_member's_sign": {"agree": 3, "disagree": 0}, "on_each_pair's_order": {"agree": 2, "disagree": 0, "too_close_to_tell": 1}, "mean_difference": -0.273, "mean_absolute_difference_as_percent_of_the_mean_size": 13.8, "mean_absolute_difference_in_changes_between_members_as_percent_of_their_mean_size": 25.5}, "vdW-DF2 against RPA": {"on_each_member's_sign": {"agree": 2, "disagree": 0}, "on_each_pair's_order": {"agree": 1, "disagree": 0}, "mean_difference": 0.35, "mean_absolute_difference_as_percent_of_the_mean_size": 18.1, "mean_absolute_difference_in_changes_between_members_as_percent_of_their_mean_size": 6.1}}}]}